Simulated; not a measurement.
{"formula": "Zn3B7O13F", "space_group": "R3c", "property": "effective masses", "method": {"name": "r²SCAN without spin–orbit coupling or phonons, as the bare bands' conductivity masses, averaged over each edge's carriers at 300 K", "program": "The DFT code and BoltzTraP2 26.3.1", "known_error": "We have no test on bands as narrow as its holes', whose masses depend strongly on the functional, and whose real carriers often hop as small polarons, while in our tests the electrons' masses of 12 semiconductors were 8% off HSE06's."}, "notes": ["A carrier's mass is the harmonic mean over directions.", "The distance to the next band is the least at one k-point, among the states within 0.1 eV of the edge.", "The remaining notes are on the crystal's structure and ground state.", "The gap in r²SCAN is typically 20 to 30% too narrow, by our tests."], "structure": {"cell": {"a": 8.462, "c": 21.126}, "sites": [["Zn", "18b", 0.0554, 0.5275, 0], ["B", "6a", 0, 0, 0.111], ["B", "18b", 0.0055, 0.5025, 0.2575], ["B", "18b", 0.1026, 0.2053, 0.9791], ["O", "6a", 0, 0, 0.4965], ["O", "18b", 0.0232, 0.2223, 0.9203], ["O", "18b", 0.0246, 0.4364, 0.6956], ["O", "18b", 0.0661, 0.3733, 0.1376], ["O", "18b", 0.1625, 0.0024, 0.6129], ["F", "6a", 0, 0, 0.3033]], "relaxed_in": "r²SCAN", "starting_structure": "a guess, made by putting other elements into another crystal's structure, and relaxing or resizing it with learned potentials"}, "values": {"electron_mass_mₑ": 0.69, "electron_masses_by_direction_mₑ": {"in the ab plane": 0.65, "along c": 0.77}, "electron_density_of_states_mass_mₑ": 0.67, "effective_density_of_conduction_states_at_300_K_per_cm3": 1.4e+19, "conduction_bottom_at": "Γ", "distance_to_the_next_conduction_band_eV": 1.11, "hole_mass_mₑ": 6.9, "hole_masses_by_direction_mₑ": {"in the ab plane": 10, "along c": 4.1}, "hole_density_of_states_mass_mₑ": 9.5, "effective_density_of_valence_states_at_300_K_per_cm3": 7.4e+20, "valence_top_at": "Γ", "distance_to_the_next_valence_band_eV": 0.0}, "ground_state": {"method": "r²SCAN", "program": "dft", "energy_above_hull_meV_per_atom": 0, "magnetic_order": "none"}, "notes_on_the_results": {"notes": ["Two bands meet at the valence top, to within 5 meV."]}, "run_times": {"this_property": ["r²SCAN single point with band energies, 5 runs (48 atoms, 3×3×3 k-mesh): from 23 s (bands at 19 k-points) to 2.2 min (bands at 320 k-points) on 16 vCPUs (AMD EPYC), summing to 5.9 min.", "BoltzTraP2, band interpolation and Boltzmann transport (48 atoms, 10 bands, 169 irreducible k-points): 3 s on 4 vCPUs (AMD EPYC).", "Together these used 95 vCPU-minutes."]}}